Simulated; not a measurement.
{"reaction": "NbH3Cp2 + HCOOH → NbH3(HCOO)Cp + CpH", "what": "Protolysis in the gas: the HCOO of HCOOH takes the place of Cp on Nb, and that leaves with its H.", "abbreviations": {"CpH": "cyclopentadiene, C5H6", "Cp": "cyclopentadienyl, C5H5", "HCOO": "formate"}, "about": "One reaction of two uncharged molecules in the gas. The first is a precursor for atomic layer or chemical vapour deposition, a fragment of one or the product of its earlier exchanges, and the other a co-reactant, etchant, by-product or radical that it may meet. Such reactions run where doses overlap, and are only analogues of those on a surface. The reaction was listed by rule, so the same pair may react faster in another way, and its molecules may never have been made. Each is taken as a monomer, though some, such as BH3 and many of Al's, dimerise. Formulas show which atoms are joined, and no multiple bonds.", "method": {"program": "PySCF 2.15.1, in Gaussian basis sets with density fitting. Elements beyond Kr have scalar-relativistic core potentials, and lighter ones no relativity.", "search": "The learned potential OrbMol-v2 searched each molecule's shapes, conformers and spins. It sought the path from random guesses with the bonds half made, and by drawing the free molecules together, and followed each saddle down on both sides. Isomers of one complex are taken to interconvert freely.", "structures": "The lowest few forms of each molecule and the lowest path's saddles were relaxed in ωB97X-D3(BJ), in def2-TZVP with def2-SVP on C and H. So were that path's intermediates, and the reactants' complex and the deepest one where the potential binds them by over 34 kJ/mol, in one whole spin. That functional also gave the harmonic vibrations (by finite differences), the dipoles, the Mayer bond orders and the Hirshfeld charges, whose free atoms are spherical, spin-restricted Hartree–Fock ones.", "energies": "Single points on those structures in def2-TZVPD, with no counterpoise correction. ωB97M-V is the main method, and each molecule has the spin that is lowest in it. Open shells are unrestricted, and so is a singlet saddle, pair's complex or molecule with a partly filled d shell, where ωB97X-D3(BJ) finds that lower. Those states were tested for stability only in that functional, from which the others start. The d⁰ molecules of Cr, Ru and Os were tested too, unless a doubt says otherwise, but are taken as open shells only where all four functionals prefer that by 8 kJ/mol or more, since exact exchange favours it. Other singlet molecules are restricted and untested. r²SCAN has no exact exchange, and usually puts barriers too low. Spin–orbit coupling is left out, but for the levels of free O, OH and halogen atoms, which are from separate first-order PBE0 runs in our DFT code.", "thermal_terms": "Ideal gases at 1 bar, of rigid rotors with unscaled harmonic vibrations, each in one conformer. The entropy of modes under about 100 cm⁻¹ is damped by Grimme's formula. All the methods share these terms.", "rates": "Transition-state theory from the free reactants over each saddle, with Eckart's tunnelling. That is in series with their meeting, as hard spheres 5 Å across, and with the products' parting, by detailed balance with such a meeting (or for a single product, with its falling apart at kT/h). They're forward rates, in the limit of high pressure, with any complex in a steady state. An error of 10 kJ/mol changes one eightfold at 300 °C. The shared entropies' error can be tenfold too, and isn't in the spread."}, "known_errors": ["Against measurements on small molecules, ωB97M-V missed three of our five marks. Its reaction enthalpies are off by 7 kJ/mol on average (8%) in 27 cases with no transition metal, which passed, and by 20 (24%) in 14 with one, which missed. Its 16 rates of abstraction are off threefold on average, which passed. Its 12 other rates are off twentyfold, and their changes between like cases by 106%, which missed. The worst are its only two of transition metals: Ti(NMe2)4 with NH3 is ten million times too slow, for no known reason, and Fe(CO)4 with H2, which changes spin, 20,000 times too fast. Its 20 activation energies are off by 7 kJ/mol (42%), which missed. In that order CCSD(T), which lacks that Ti case, is off by 6%, 16%, elevenfold, eightfold and 21%. Four more cases have no calculated rate. Nearly all the rates are of silanes and germanes, and none is of Mo, W, Ru, Rh or Ir, nor of an exchange between centres, a silylation, an addition to an oxo or a transfer of O.", "In 47 random cases with a rate, most of them small, a separate search from other random starts gave one over ten times higher in 1 (2%), by 300,000 times, and over ten times lower in 2.", "DFT refines only the potential's lowest saddle for a stage, unless that fails. "], "molecules": {"NbH3Cp2": {"spin": "singlet", "reacting_bonds": ["Nb–C 2.37 Å, order 0.43; summed over that group's 5 donor atoms, 2.02"], "charges_e": ["Nb +0.41"], "dipole_D": 2.47, "symmetry_number": 2}, "HCOOH": {"spin": "singlet", "reacting_bonds": ["H–O 0.97 Å, order 0.95"], "dipole_D": 1.52, "symmetry_number": 1}, "NbH3(HCOO)Cp": {"spin": "singlet", "reacting_bonds": ["Nb–O 2.17 Å, order 0.46; summed over that group's 2 donor atoms, 0.85"], "charges_e": ["Nb +0.56"], "dipole_D": 2.77, "symmetry_number": 1}, "CpH": {"spin": "singlet", "reacting_bonds": ["H–C 1.11 Å, order 0.92"], "dipole_D": 0.49, "symmetry_number": 2}}, "reaction_enthalpy_at_298_K_kJ_mol": {"ωB97M-V": 93.1, "PW6B95-D3(BJ)": 103.2, "PBE0-D3(BJ)": 102.7, "r²SCAN-D4": 84.5, "range": "18.7 kJ/mol, 20% of their mean size", "signs": "agree"}, "of_which_zero_point_kJ_mol": -6.8, "reaction_entropy_at_298_K_J_mol_K": 33.7, "ωB97M-V_reaction_free_energy_at_1_bar_kJ_mol": {"100 °C": 80.6, "200 °C": 77.5, "300 °C": 74.3, "400 °C": 71.2}, "paths": [{"whole_spin": "singlet", "tries": 160, "path": "The lowest found. A lower one may exist.", "stages": [{"saddle_between": "the reactants' complex and the products' complex, by descents on the potential, whose saddle is like this one", "imaginary_mode_cm-1": "1089i", "enthalpy_over_the_free_reactants_at_298_K_kJ_mol": {"ωB97M-V": 161.0, "PW6B95-D3(BJ)": 161.8, "PBE0-D3(BJ)": 151.1, "r²SCAN-D4": 131.7, "range": "30.1 kJ/mol, 20% of their mean size", "signs": "agree"}, "of_which_zero_point_kJ_mol": -12.6, "entropy_at_298_K_J_mol_K": -149.1, "parting": ["Nb–C 2.64 Å, order 0.28; summed over that group's 5 donor atoms, 0.70", "H–O 1.29 Å, order 0.34"], "forming": ["Nb–O 2.11 Å, order 0.42; summed over that group's 2 donor atoms, 0.44", "H–C 1.34 Å, order 0.50"], "charge_on_the_first_reactants_atoms_e": 0.1, "structure_Å": "Nb 0.00 0.00 0.00; C -1.81 0.59 1.42; H -2.46 -0.18 1.82; C -0.62 1.06 2.04; H -0.23 0.75 3.00; C -0.05 2.04 1.18; H 0.85 2.61 1.37; C -0.91 2.19 0.05; H -0.77 2.90 -0.77; C -1.99 1.30 0.21; H -2.82 1.17 -0.48; C -0.65 -1.60 -2.83; H -0.19 -1.21 -3.74; C -1.50 -0.90 -1.98; H -1.91 0.09 -2.20; C -1.87 -1.78 -0.89; H -2.61 -1.57 -0.11; C -1.22 -2.99 -1.07; H -1.27 -3.85 -0.41; C -0.38 -2.88 -2.24; H 0.09 -3.72 -2.76; H 1.54 0.67 0.28; H 0.88 -0.51 1.39; H 0.74 1.03 -1.16; O 2.99 -2.91 -0.93; C 2.50 -1.92 -0.47; H 3.01 -1.23 0.24; O 1.26 -1.51 -0.76; H 0.62 -2.31 -1.55"}], "lowest_complexes_found": [{"what": "the reactants' complex", "enthalpy_over_the_free_reactants_at_298_K_kJ_mol": {"ωB97M-V": -36.4, "PW6B95-D3(BJ)": -36.7, "PBE0-D3(BJ)": -39.1, "r²SCAN-D4": -38.6, "range": "2.7 kJ/mol, 7% of their mean size", "signs": "agree"}, "entropy_at_298_K_J_mol_K": -152.4, "parting": ["Nb–C 2.37 Å, order 0.44; summed over that group's 5 donor atoms, 2.08", "H–O 1.00 Å, order 0.86"], "forming": ["Nb–O 3.95 Å, order 0.00", "H–C 2.86 Å, order 0.00"], "charge_on_the_first_reactants_atoms_e": 0.06}]}], "rates": {"°C": [100, 200, 300, 400], "log10_rate_constant_cm3_per_molecule_and_s": {"ωB97M-V": [-36.5, -31.7, -28.6, -26.3], "PW6B95-D3(BJ)": [-36.6, -31.8, -28.7, -26.4], "PBE0-D3(BJ)": [-35.1, -30.6, -27.7, -25.6], "r²SCAN-D4": [-32.4, -28.5, -25.9, -24.1], "range": [4.2, 3.3, 2.8, 2.3]}, "ωB97M-V_log10_chance_per_collision": [-27.0, -22.3, -19.2, -17.0], "ωB97M-V_limited_at_300_°C_by": "a saddle", "ωB97M-V_tunnelling_factor_at_the_highest_saddle": [2.3, 1.7, 1.4, 1.3]}, "doubts": ["Some of these results are doubtful; see the notes after them."], "notes_on_the_results": {"doubts": ["On the potential the singlet saddle's descent towards the reactants stops in a strained form, about 124 kJ/mol over them. The way between the two wasn't sought, so the barrier may be higher."]}, "run_times": ["search over shapes, conformers and spins, with the learned potential OrbMol-v2, 4 runs (5 to 24 atoms): 20 to 170 s each on 4 vCPUs (AMD EPYC, Intel Xeon).", "ωB97X-D3(BJ) relaxations and vibrations, and single points in four functionals, in PySCF, 2 runs (18 to 24 atoms): 1,988 to 2,038 s each on 8 vCPUs (AMD EPYC).", "ωB97X-D3(BJ) relaxations and vibrations, and single points in four functionals, in PySCF, 2 runs (5 to 11 atoms): 63 to 154 s each on 4 vCPUs (AMD EPYC).", "search for a reaction's path, with the learned potential OrbMol-v2, 2 runs (29 atoms): 1,398 to 2,224 s each on 16 vCPUs (AMD EPYC).", "ωB97X-D3(BJ) saddle search and vibrations, and single points in four functionals, in PySCF (29 atoms): 3,027 s on 16 vCPUs (AMD EPYC).", "ωB97X-D3(BJ) relaxation of a complex, its vibrations, and single points in four functionals, in PySCF (29 atoms): 2,758 s on 16 vCPUs (AMD EPYC)."]}